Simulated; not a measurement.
{"formula": "CuInAl4Se8", "space_group": "C2", "property": "elastic stiffness", "method": {"name": "r²SCAN, from the stresses under strains of about 1% with the atoms relaxed, at 0 K", "program": "dft", "known_error": "In our tests of r²SCAN on semiconductors and insulators without moments, the bulk modulus was typically 6% from the measured one (167 crystals), and the shear modulus 4%, mostly too high (57)."}, "notes": ["The constants are the independent ones, in Voigt's notation, with x along a and y in the plane of a and b.", "The first three moduli are a polycrystal's, as Hill's means of Reuss's and Voigt's bounds, and they give the sound speeds and the Debye temperature. The hydrostatic bulk modulus is a single crystal's, in the limit of zero pressure. The minimum conductivity is Cahill's estimate of what vibrations alone would carry in the same solid fully disordered, at high temperature, and isn't the crystal's.", "An elastically stable crystal can still have unstable vibrations.", "The remaining notes are on the crystal's structure and ground state.", "r²SCAN puts Cu's and Ag's filled d levels too high, so such a compound's gap is typically 0.6 to 1.1 eV too narrow, and can close."], "structure": {"cell": {"a": 7.99, "b": 10.883, "c": 7.978, "beta": 90.19}, "sites": [["Cu", "2a", 0, 0, 0], ["In", "2b", 0, 0.5038, 0.5], ["Al", "2a", 0, 0.5122, 0], ["Al", "2b", 0, 0.9911, 0.5], ["Al", "4c", 0.2408, 0.7522, 0.2392], ["Se", "4c", 0.0049, 0.3655, 0.233], ["Se", "4c", 0.0053, 0.8722, 0.7486], ["Se", "4c", 0.2315, 0.139, 0.4965], ["Se", "4c", 0.2495, 0.6289, 0.9953]], "relaxed_in": "r²SCAN", "starting_structure": "a guess, made by putting other elements into another crystal's structure, and relaxing or resizing it with learned potentials"}, "values": {"bulk_modulus_GPa": 42.1, "shear_modulus_GPa": 24.6, "young_modulus_GPa": 61.8, "poisson_ratio": 0.26, "elastically_stable": true, "elastic_constants_GPa": {"C11": 78.2, "C12": 34.5, "C13": 12.1, "C22": 63.3, "C23": 33.2, "C33": 78.4, "C44": 35.3, "C55": 16.3, "C66": 35.3, "C15": 1.0, "C25": -0.1, "C35": -1.0, "C46": 0.1}, "density_g_per_cm3": 4.39, "hydrostatic_bulk_modulus_GPa": 42.1, "bulk_modulus_bounds_GPa": [42.1, 42.1], "shear_modulus_bounds_GPa": [22.5, 26.7], "universal_anisotropy_index": 0.93, "bulk_over_shear_modulus": 1.71, "young_moduli_along_x_y_z_GPa": [58.8, 37.9, 60.3], "linear_compressibilities_along_x_y_z_per_TPa": [8.53, 6.62, 8.64], "longitudinal_sound_speed_km_per_s": 4.13, "transverse_sound_speed_km_per_s": 2.37, "mean_sound_speed_km_per_s": 2.63, "debye_temperature_K": 269, "minimum_lattice_thermal_conductivity_W_per_m_K": 0.58}, "ground_state": {"method": "r²SCAN", "program": "dft", "energy_above_hull_meV_per_atom": 0, "magnetic_order": "none"}, "run_times": {"this_property": ["r²SCAN relaxation in a fixed cell for the elastic constants, 9 runs (14 atoms, 144 k-points): from 34 s (3 steps) to 1.7 min (5 steps) on 16 vCPUs (AMD EPYC), summing to 11 min."]}}